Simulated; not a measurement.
{"series": "On surfaces of Al₂O₃ that end in a halide, a metal atom takes 1 PMe₃", "what_changes": "the face or the site", "about": "These values are gathered from the members' own records, and the series may have further members that aren't given here. A pair of members is compared in the methods that have both. The methods disagree on it if two put it in opposite orders, each by more than any stated margin, and it's otherwise too close to tell if one is within that margin. Signs are counted likewise. A percentage is null where the mean size is within the margin. Agreement between methods doesn't show that they're right.", "quantities": [{"quantity": "the energy to take up the last ligand, in eV", "methods_and_checks": ["A model of a step in thermal atomic layer etching. Materials and reagents are varied systematically, so this pair needn't be a known or workable etch. Each value is the energy of its equation's right side less the left, so a large positive one is a very unfavourable step. What isn't in square brackets is a gas. Each gas is the one written molecule, though some would condense or form dimers, as those of Al and Ga do strongly. Plane-wave PAW DFT, with no zero-point terms. Learned potentials proposed the structures, r²SCAN+rVV10 converged them, and any other method is a single point on those. RPBE has no dispersion term, so can put a state that dispersion binds, as it does a large adsorbed molecule, far too high. This sort of step hasn't been checked against measurements on surfaces. With two or more ligands on the atom, one search alone can miss a far lower form. "], "members": [{"member": "amorphous Al₂O₃ with 7.2 F per nm²", "note": "[surface] + PMe₃ → [Al with 1 PMe₃]. With 1 PMe₃, 1 of the surface's own F has gone to a new site, and that state's energy includes this, on which the methods can differ much. PMe₃ is trimethylphosphine. The whole face can rebuild to a lower form. Its own record lists a doubt.", "r²SCAN+rVV10": -1.67, "HSE06-D3(BJ)": -1.79, "rev-vdW-DF2": -1.51, "RPBE": -0.76, "ωB97M-V": -1.59}, {"member": "fluorinated α-Al₂O₃(0001), with 10.2 F per nm²", "note": "[surface] + PMe₃ → [Al with 1 PMe₃]. It starts from a rebuilt surface, 0.97 eV below the prepared one in r²SCAN+rVV10, in which the Al atom has moved 5.5 Å and has 3 F and 3 O as neighbours. With 1 PMe₃, 1 of the surface's own F has gone to a new site, and that state's energy includes this, on which the methods can differ much. PMe₃ is trimethylphosphine. By a learned potential, the surface with 1 PMe₃ on its Al atom is metastable by about 0.3 eV. Its own record lists a doubt.", "r²SCAN+rVV10": -1.93, "HSE06-D3(BJ)": -2.04, "rev-vdW-DF2": -1.74, "RPBE": -0.97, "ωB97M-V": -1.83}, {"member": "fluorinated α-Al₂O₃(0001), with 15.3 F per nm²", "note": "One of its states wasn't found as a sound minimum, though it may have one."}], "agreement": {"margin": 0.03, "all methods but RPBE": {"on_each_member's_sign": {"agree": 2, "disagree": 0}, "on_each_pair's_order": {"agree": 1, "disagree": 0}}, "all methods": {"on_each_member's_sign": {"agree": 2, "disagree": 0}, "on_each_pair's_order": {"agree": 1, "disagree": 0}}, "HSE06-D3(BJ) against r²SCAN+rVV10": {"on_each_member's_sign": {"agree": 2, "disagree": 0}, "on_each_pair's_order": {"agree": 1, "disagree": 0}, "mean_difference": -0.115, "mean_absolute_difference_as_percent_of_the_mean_size": 6.4, "mean_absolute_difference_in_changes_between_members_as_percent_of_their_mean_size": 3.8}, "rev-vdW-DF2 against r²SCAN+rVV10": {"on_each_member's_sign": {"agree": 2, "disagree": 0}, "on_each_pair's_order": {"agree": 1, "disagree": 0}, "mean_difference": 0.175, "mean_absolute_difference_as_percent_of_the_mean_size": 9.7, "mean_absolute_difference_in_changes_between_members_as_percent_of_their_mean_size": 11.5}, "ωB97M-V against r²SCAN+rVV10": {"on_each_member's_sign": {"agree": 2, "disagree": 0}, "on_each_pair's_order": {"agree": 1, "disagree": 0}, "mean_difference": 0.09, "mean_absolute_difference_as_percent_of_the_mean_size": 5.0, "mean_absolute_difference_in_changes_between_members_as_percent_of_their_mean_size": 7.7}, "RPBE against r²SCAN+rVV10": {"on_each_member's_sign": {"agree": 2, "disagree": 0}, "on_each_pair's_order": {"agree": 1, "disagree": 0}, "mean_difference": 0.935, "mean_absolute_difference_as_percent_of_the_mean_size": 51.9, "mean_absolute_difference_in_changes_between_members_as_percent_of_their_mean_size": 19.2}}}, {"quantity": "the energy for the atom to leave with its ligands, in eV", "methods_and_checks": ["A model of a step in thermal atomic layer etching. Materials and reagents are varied systematically, so this pair needn't be a known or workable etch. Each value is the energy of its equation's right side less the left, so a large positive one is a very unfavourable step. What isn't in square brackets is a gas. Each gas is the one written molecule, though some would condense or form dimers, as those of Al and Ga do strongly. Plane-wave PAW DFT, with no zero-point terms. Learned potentials proposed the structures, r²SCAN+rVV10 converged them, and any other method is a single point on those. RPBE has no dispersion term, so can put a state that dispersion binds, as it does a large adsorbed molecule, far too high. This sort of step hasn't been checked against measurements on surfaces. With two or more ligands on the atom, one search alone can miss a far lower form. "], "members": [{"member": "amorphous Al₂O₃ with 7.2 F per nm²", "note": "[Al with 1 PMe₃] → [vacancy] + AlF₃(PMe₃). With 1 PMe₃, 1 of the surface's own F has gone to a new site, and that state's energy includes this, on which the methods can differ much. The whole face can rebuild to a lower form. Its own record lists a doubt.", "r²SCAN+rVV10": 3.31, "HSE06-D3(BJ)": 3.34, "rev-vdW-DF2": 2.76, "RPBE": 1.2, "ωB97M-V": 3.22}, {"member": "fluorinated α-Al₂O₃(0001), with 10.2 F per nm²", "note": "[Al with 1 PMe₃] → [vacancy] + AlF₃(PMe₃). It starts from a rebuilt surface, 0.97 eV below the prepared one in r²SCAN+rVV10, in which the Al atom has moved 5.5 Å and has 3 F and 3 O as neighbours. With 1 PMe₃, 1 of the surface's own F has gone to a new site, and that state's energy includes this, on which the methods can differ much. By a learned potential, the surface with 1 PMe₃ on its Al atom is metastable by about 0.3 eV. Its own record lists a doubt.", "r²SCAN+rVV10": 4.7, "HSE06-D3(BJ)": 4.66, "rev-vdW-DF2": 4.13, "RPBE": 2.52, "ωB97M-V": 4.6}, {"member": "fluorinated α-Al₂O₃(0001), with 15.3 F per nm²", "note": "One of its states wasn't found as a sound minimum, though it may have one."}], "agreement": {"margin": 0.03, "all methods but RPBE": {"on_each_member's_sign": {"agree": 2, "disagree": 0}, "on_each_pair's_order": {"agree": 1, "disagree": 0}}, "all methods": {"on_each_member's_sign": {"agree": 2, "disagree": 0}, "on_each_pair's_order": {"agree": 1, "disagree": 0}}, "HSE06-D3(BJ) against r²SCAN+rVV10": {"on_each_member's_sign": {"agree": 2, "disagree": 0}, "on_each_pair's_order": {"agree": 1, "disagree": 0}, "mean_difference": -0.005, "mean_absolute_difference_as_percent_of_the_mean_size": 0.9, "mean_absolute_difference_in_changes_between_members_as_percent_of_their_mean_size": 5.0}, "rev-vdW-DF2 against r²SCAN+rVV10": {"on_each_member's_sign": {"agree": 2, "disagree": 0}, "on_each_pair's_order": {"agree": 1, "disagree": 0}, "mean_difference": -0.56, "mean_absolute_difference_as_percent_of_the_mean_size": 14.0, "mean_absolute_difference_in_changes_between_members_as_percent_of_their_mean_size": 1.4}, "ωB97M-V against r²SCAN+rVV10": {"on_each_member's_sign": {"agree": 2, "disagree": 0}, "on_each_pair's_order": {"agree": 1, "disagree": 0}, "mean_difference": -0.095, "mean_absolute_difference_as_percent_of_the_mean_size": 2.4, "mean_absolute_difference_in_changes_between_members_as_percent_of_their_mean_size": 0.7}, "RPBE against r²SCAN+rVV10": {"on_each_member's_sign": {"agree": 2, "disagree": 0}, "on_each_pair's_order": {"agree": 1, "disagree": 0}, "mean_difference": -2.15, "mean_absolute_difference_as_percent_of_the_mean_size": 53.6, "mean_absolute_difference_in_changes_between_members_as_percent_of_their_mean_size": 5.0}}}, {"quantity": "the energy of the whole removal from this site, in eV", "methods_and_checks": ["A model of a step in thermal atomic layer etching. Materials and reagents are varied systematically, so this pair needn't be a known or workable etch. Each value is the energy of its equation's right side less the left, so a large positive one is a very unfavourable step. What isn't in square brackets is a gas. Each gas is the one written molecule, though some would condense or form dimers, as those of Al and Ga do strongly. Plane-wave PAW DFT, with no zero-point terms. Learned potentials proposed the structures, r²SCAN+rVV10 converged them, and any other method is a single point on those. RPBE has no dispersion term, so can put a state that dispersion binds, as it does a large adsorbed molecule, far too high. This sort of step hasn't been checked against measurements on surfaces. With two or more ligands on the atom, one search alone can miss a far lower form. "], "members": [{"member": "amorphous Al₂O₃ with 7.2 F per nm²", "note": "[surface] + PMe₃ → [vacancy] + AlF₃(PMe₃). The whole face can rebuild to a lower form. Its own record lists a doubt.", "r²SCAN+rVV10": 1.64, "HSE06-D3(BJ)": 1.54, "rev-vdW-DF2": 1.26, "RPBE": 0.44, "ωB97M-V": 1.63}, {"member": "fluorinated α-Al₂O₃(0001), with 10.2 F per nm²", "note": "[surface] + PMe₃ → [vacancy] + AlF₃(PMe₃). It starts from a rebuilt surface, 0.97 eV below the prepared one in r²SCAN+rVV10, in which the Al atom has moved 5.5 Å and has 3 F and 3 O as neighbours. Its own record lists a doubt.", "r²SCAN+rVV10": 2.78, "HSE06-D3(BJ)": 2.62, "rev-vdW-DF2": 2.38, "RPBE": 1.55, "ωB97M-V": 2.77}, {"member": "fluorinated α-Al₂O₃(0001), with 15.3 F per nm²", "note": "[surface] + PMe₃ → [vacancy] + AlF₃(PMe₃). Its own record lists a doubt.", "r²SCAN+rVV10": 3.18, "HSE06-D3(BJ)": 2.93, "rev-vdW-DF2": 2.5, "RPBE": 1.14, "ωB97M-V": 3.14}], "agreement": {"margin": 0.03, "all methods but RPBE": {"on_each_member's_sign": {"agree": 3, "disagree": 0}, "on_each_pair's_order": {"agree": 3, "disagree": 0}}, "all methods": {"on_each_member's_sign": {"agree": 3, "disagree": 0}, "on_each_pair's_order": {"agree": 2, "disagree": 1}}, "HSE06-D3(BJ) against r²SCAN+rVV10": {"on_each_member's_sign": {"agree": 3, "disagree": 0}, "on_each_pair's_order": {"agree": 3, "disagree": 0}, "mean_difference": -0.17, "mean_absolute_difference_as_percent_of_the_mean_size": 6.7, "mean_absolute_difference_in_changes_between_members_as_percent_of_their_mean_size": 9.7}, "rev-vdW-DF2 against r²SCAN+rVV10": {"on_each_member's_sign": {"agree": 3, "disagree": 0}, "on_each_pair's_order": {"agree": 3, "disagree": 0}, "mean_difference": -0.487, "mean_absolute_difference_as_percent_of_the_mean_size": 19.2, "mean_absolute_difference_in_changes_between_members_as_percent_of_their_mean_size": 19.5}, "ωB97M-V against r²SCAN+rVV10": {"on_each_member's_sign": {"agree": 3, "disagree": 0}, "on_each_pair's_order": {"agree": 3, "disagree": 0}, "mean_difference": -0.02, "mean_absolute_difference_as_percent_of_the_mean_size": 0.8, "mean_absolute_difference_in_changes_between_members_as_percent_of_their_mean_size": 1.9}, "RPBE against r²SCAN+rVV10": {"on_each_member's_sign": {"agree": 3, "disagree": 0}, "on_each_pair's_order": {"agree": 2, "disagree": 1}, "mean_difference": -1.49, "mean_absolute_difference_as_percent_of_the_mean_size": 58.8, "mean_absolute_difference_in_changes_between_members_as_percent_of_their_mean_size": 54.5}}}]}